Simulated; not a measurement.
{"material": "P4/mmm FePt(101) on P6₃/mmc MoS₂(0001)", "family": "metals on semiconductors and insulators", "design": {"substrate": "MoS2", "film": "FePt", "fit": 1}, "method": "One abrupt interface between two stoichiometric slabs in vacuum, at 0 K, with the film strained to the substrate. Indices are on the axes of each space group's standard setting. Each crystal was relaxed beforehand in r²SCAN+rVV10 in VASP. The learned potential PET-MAD ranked its faces and endings, and with D3 chose the arrangement, and but for magnetic metals and some other magnets set the film's thinning and inner displacements and each slab's far face, which DFT holds as they are. r²SCAN+rVV10 in our DFT code (PAW, 480 eV, dipole correction) relaxed up to 6 Å on each side of the interface, and the same atoms of each slab alone, for up to three pairs of endings. The values are those of the pair with the highest work of separation less the cost of its two cuts, which is the potential's less what the bare slabs gain in DFT. Band edges are those of the unstrained bulk crystals in HSE06, plus any spin–orbit shift from r²SCAN in VASP, lined up by the atoms' potentials in each slab's middle, and followed to the interface along any field there.", "check_against_measurements": {"summary": "The barriers were compared with published measurements on 249 pairs, whatever face was measured and with a pair's two barriers related by its measured gap, and were 0.45 eV off for electrons and 0.53 for holes (root mean square), with the largest misses on wide gaps. Their differences between two substrates under one metal beat predicting none, though for electrons only narrowly without the gaps of over 5 eV, but those between two metals on one substrate didn't: they were 0.44 eV off against 0.38, though 70% of those measured at 0.2 eV or more had the right sign. The works were compared with those of 62 pairs, mostly from liquid drops on ceramics or glass and then raised by 28% (the median by which the solid metals' calculated surface energies exceed their liquids' measured surface tensions), and were 0.76 J/m² too high on average, most of all on nitrides, SiC and diamond, and their differences were worse than predicting none (1.04 against 0.54 J/m²). The dipole is unchecked. Where two metals' barriers were calculated to differ by 0.65 eV or more, the measured difference was typically a third of that, so a ranking of metals is the calculation's, and may not hold in real contacts. The 25 electron barriers that were calculated at 0.6 eV or less, with 1.5 eV or more for holes, were 0.5 eV too low on average. About a fifth of the library was added after this comparison: most of its magnets, ordered alloys and semimetals, every crystal of over 24 atoms, and those with Pr, Nd or a noble gas. Eleven electron barriers with those metals, seven of them Cr's, were then 0.77 eV off, or 0.43 without Cr on BN, which was 2.2 eV too low. Three more were stopped unfinished.", "properties": {"electron barrier": {"bar": "missed, with an error in a change of substrate of 0.63 eV, against a bar of 0.40 and 1.31 for predicting no change", "least_change_taken_as_resolved": "0.65 eV"}, "hole barrier": {"bar": "missed, with an error in a change of substrate of 0.80 eV, against a bar of 0.40 and 1.71 for predicting no change", "least_change_taken_as_resolved": "0.8 eV"}}, "failed": {"a barrier's change between two metals on one substrate": "an error of 0.44 eV, against a bar of 0.40 and 0.38 for predicting no change", "work of separation": "an error in a change of 1.04 J/m², against a bar of 0.45 and 0.54 for predicting no change"}}, "known_limit": "Against measurements of liquid metals on crystals with a gap, this method's works of separation did worse than predicting no change. They are those of ideal, clean faces, and can be many times the measured ones, above all on diamond, SiC and nitrides.", "warnings": ["Nothing tests how far the two crystals would react in time, or whether this interface could be grown. Other faces, endings or oxygen contents can give very different values."], "substrate": {"formula": "MoS2", "space_group": "P6_3/mmc", "lattice_lengths_A": [3.175, 3.175, 12.402], "face": "(0001)", "cells_in_the_ending": 1, "outer_planes_before_relaxing": "S, Mo at 1.6 Å", "on_the_relaxed_bare_face": "each element's outermost atom lies at a depth of 0.0 Å for S and 1.6 Å for Mo", "hse06_gap_eV": 1.45, "r2scan_rvv10_gap_without_spin_orbit_coupling_eV": 1.01, "spin_orbit_coupling_included": true, "bare_ionisation_energy_eV": 5.73, "bare_electron_affinity_eV": 4.29}, "film": {"formula": "FePt", "space_group": "P4/mmm", "lattice_lengths_A": [2.727, 2.727, 3.709], "face": "(101)", "cells_in_the_ending": 1, "outer_planes_before_relaxing": "FePt, FePt at 2.2 Å", "on_the_relaxed_bare_face": "each element's outermost atom lies at a depth of 0.0 Å for Pt and 0.0 Å for Fe", "note": "The lattice lengths are the unstrained crystal's, and the bare levels the strained film's.", "bare_work_function_eV": 4.91}, "fit": "2 cells of FePt(101) on 3 of MoS₂(0001), with [11-1] along [1-100], in 26.2 Å² and 60 atoms; the film is strained by +3.4% and +0.8% in the plane and −2.3% along its normal", "values": {"electron_barrier_eV": 0.54, "hole_barrier_eV": 0.91, "work_of_separation_J_per_m2": 1.22, "shortest_distance_across_A": 2.36, "interface_dipole_eV": 0.08}, "standard_errors": {}, "definitions": {"electron_barrier_eV": "The substrate's conduction edge less the Fermi level.", "hole_barrier_eV": "The Fermi level less the substrate's valence edge.", "work_of_separation_J_per_m2": "The energy to part the interface into two relaxed slabs, with the film still strained.", "shortest_distance_across_A": "The shortest distance between an atom of the substrate and one of the film.", "interface_dipole_eV": "How far joining raises the film's levels against the substrate's, from where a common vacuum level puts them."}, "search": ["the learned potential PET-MAD, with D3's dispersion, relaxed 32 placings, and has a work of separation of 1.47 J/m² for this one", "MoS₂ ends, before relaxing and in one cell of its face, in S, Mo at 1.6 Å", "FePt ends, before relaxing and in one cell of its face, in FePt, FePt at 2.2 Å", "FePt's (101) is (111) on the fcc-like axes that are often used for it", "the potential has no spin, and was given Cr in place of Fe", "in the search, ferromagnetic FePt kept its bulk's structure throughout"], "other_endings": [], "bonding": "shortest distance across 2.36 Å (Pt–S, the film's atom first); contacts within 1.17 times their covalent radii and 0.7 Å of both atoms' shortest: Pt–S 7.6 per nm² at 2.36–2.40 Å, Fe–S 3.8 per nm² at 2.54 Å", "structure": {"cell_A": [[0.0, 5.499, 0.0], [-4.762, -2.749, 0.0], [0.0, 0.0, 48.0]], "symbols": "S Mo S S Mo S S Mo S S Mo S S Mo S S Mo S S Mo S S Mo S S Mo S S Mo S S Mo S S Mo S Fe Pt Fe Pt Fe Pt Fe Pt Fe Pt Fe Pt Fe Pt Fe Pt Fe Pt Fe Pt Fe Pt Fe Pt", "substrate_atoms": 36, "positions_from_the_learned_potential_A": [[-1.59, 0.92, 6.78], [-3.18, 1.83, 8.34], [-1.59, 0.92, 9.89], [-3.17, 1.83, 12.94], [-1.59, 0.92, 14.5], [-3.17, 1.83, 16.05], [-1.59, 0.92, 19.14], [-3.17, 1.83, 20.7], [-1.59, 0.92, 22.25], [-3.18, 1.84, 25.25], [-1.61, 0.96, 26.8], [-3.18, 1.86, 28.54], [-3.18, -1.83, 6.78], [-0.0, 1.83, 8.34], [-3.18, -1.83, 9.89], [-0.0, 1.83, 12.94], [-3.17, -1.83, 14.5], [-0.0, 1.83, 16.05], [-3.17, -1.83, 19.14], [-0.0, 1.83, 20.7], [-3.17, -1.83, 22.25], [-0.02, 1.83, 25.24], [-3.22, -1.85, 26.79], [-0.04, 1.81, 28.5], [-0.0, 3.67, 6.78], [-1.59, -0.92, 8.34], [-0.0, 3.67, 9.89], [-1.59, 4.58, 12.94], [-0.0, 3.67, 14.5], [-1.59, 4.58, 16.05], [-0.0, 3.67, 19.14], [-1.59, 4.58, 20.7], [-0.0, 3.67, 22.25], [-1.59, -0.92, 25.26], [-4.72, 0.89, 26.8], [-1.58, 4.58, 28.23], [-3.27, -1.29, 41.22], [-0.89, 0.09, 41.22], [-2.43, 0.16, 39.07], [-2.43, 2.91, 39.07], [-1.6, 1.61, 36.93], [-1.6, 4.36, 36.93], [-3.14, -1.07, 34.78], [-0.76, 0.31, 34.78], [-2.31, 0.38, 32.64], [-2.31, 3.13, 32.64], [-3.85, 3.2, 30.49], [-1.47, 4.58, 30.49], [-0.89, 2.84, 41.22], [-3.27, 1.46, 41.22], [-0.05, 4.29, 39.07], [-0.05, 1.54, 39.07], [-3.98, 2.98, 36.93], [-3.98, 0.23, 36.93], [-0.76, 3.06, 34.78], [-3.14, 1.68, 34.78], [-4.69, 1.75, 32.64], [-4.69, -1.0, 32.64], [-1.47, 1.83, 30.49], [-3.85, 0.45, 30.49]], "relaxed_positions_A": [[-1.59, 0.92, 6.78], [-3.18, 1.83, 8.34], [-1.59, 0.92, 9.89], [-3.17, 1.83, 12.94], [-1.59, 0.92, 14.5], [-3.17, 1.83, 16.05], [-1.59, 0.92, 19.14], [-3.17, 1.83, 20.7], [-1.59, 0.92, 22.25], [-3.14, 1.8, 25.36], [-1.55, 0.86, 26.89], [-3.14, 1.71, 28.5], [-3.18, -1.83, 6.78], [-0.0, 1.83, 8.34], [-3.18, -1.83, 9.89], [0.0, 1.83, 12.94], [-3.17, -1.83, 14.5], [0.0, 1.83, 16.05], [-3.17, -1.83, 19.14], [0.0, 1.83, 20.7], [-3.17, -1.83, 22.25], [0.06, 1.76, 25.36], [-3.14, -1.89, 26.95], [-0.01, 1.8, 28.5], [-0.0, 3.67, 6.78], [-1.59, -0.92, 8.34], [-0.0, 3.67, 9.89], [-1.59, 4.58, 12.94], [0.0, 3.67, 14.5], [-1.59, 4.58, 16.05], [0.0, 3.67, 19.14], [-1.59, 4.58, 20.7], [0.0, 3.67, 22.25], [-1.57, -0.98, 25.36], [-4.73, 0.86, 26.89], [-1.5, 4.56, 28.48], [-2.72, -0.75, 41.56], [-0.34, 0.62, 41.56], [-1.88, 0.7, 39.42], [-1.88, 3.45, 39.42], [-1.05, 2.14, 37.27], [-1.05, 4.89, 37.27], [-2.59, -0.53, 35.11], [-0.21, 0.84, 35.11], [-1.74, 0.89, 32.92], [-1.78, 3.63, 32.98], [-3.45, 3.63, 30.93], [-1.05, 4.95, 30.77], [-0.34, 3.37, 41.56], [-2.72, 2.0, 41.56], [0.5, 4.82, 39.42], [0.5, 2.07, 39.42], [-3.43, 3.52, 37.27], [-3.43, 0.77, 37.27], [-0.22, 3.59, 35.12], [-2.61, 2.2, 35.12], [-4.19, 2.3, 32.92], [-4.13, -0.42, 32.97], [-0.87, 2.2, 30.86], [-3.31, 1.02, 30.79]], "largest_force_eV_per_A": 0.072}, "run_times": ["structure search with the learned potential PET-MAD and D3 (60 atoms): 85 s on 16 vCPUs (AMD EPYC).", "r²SCAN+rVV10 potentials and edges of a bulk crystal in our DFT code (6 atoms): 5 s on 16 vCPUs (Intel Xeon).", "HSE06 band edges of a bulk crystal in our DFT code (6 atoms): 6 s on 16 vCPUs (AMD EPYC).", "r²SCAN+rVV10 relaxation of a slab in our DFT code, 4 runs (24 to 60 atoms): 18 to 1,319 s each on 16 vCPUs (AMD EPYC).", "r²SCAN+rVV10 single point of a slab in our DFT code, 3 runs (24 to 60 atoms): 37 to 557 s each on 16 vCPUs (AMD EPYC)."]}